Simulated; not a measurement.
{"material": "Pnma Na₂S₅(011) on I4/mmm BaO₂(001)", "family": "junctions of semiconductors and insulators", "design": {"substrate": "BaO2", "film": "Na2S5", "fit": 1}, "method": "One abrupt interface between two stoichiometric slabs in vacuum, at 0 K, with the film strained to the substrate. Indices are on the axes of each space group's standard setting. Each crystal was relaxed beforehand in r²SCAN+rVV10 in VASP. The learned potential PET-MAD ranked its faces and endings, and with D3 chose the arrangement, and but for magnetic metals and some other magnets set the film's thinning and inner displacements and each slab's far face, which DFT holds as they are. r²SCAN+rVV10 in our DFT code (PAW, 480 eV, dipole correction) relaxed up to 6 Å on each side of the interface, and the same atoms of each slab alone, for up to three pairs of endings. The values are those of the pair with the highest work of separation less the cost of its two cuts, which is the potential's less what the bare slabs gain in DFT. Band edges are those of the unstrained bulk crystals in HSE06, plus any spin–orbit shift from r²SCAN in VASP, lined up by the atoms' potentials in each slab's middle, and followed to the interface along any field there.", "check_against_measurements": {"summary": "The valence offsets were compared with published measurements on 103 pairs, whatever face was measured, and the conduction offsets on 40, many of them derived from measured gaps. They were 0.91 and 0.93 eV off (root mean square). Half of the valence offsets were within 0.38 eV, but 19 missed by over 1 eV, and the worst by 3.9 eV. Sorted afterwards, those with a face that is said to be made neutral by a partly filled plane, or with a warning of a field, did no better than predicting no change, and those with a gap of over 6 eV were about 1.2 eV off. The work and the dipole are unchecked. About a fifth of the library was added after this comparison: most of its magnets, ordered alloys and semimetals, every crystal of over 24 atoms, and those with Pr, Nd or a noble gas.", "properties": {"valence offset": {"bar": "missed, with a mean error in a change of 0.92 eV, against a bar of 0.35 and 1.76 for predicting no change", "least_change_taken_as_resolved": "0.95 eV"}, "conduction offset": {"bar": "missed, with a mean error in a change of 0.70 eV, against a bar of 0.35 and 1.42 for predicting no change", "least_change_taken_as_resolved": "0.95 eV"}}}, "known_limit": "Our DFT code often warns that a k-mesh, which is shifted off Γ, lacks the crystal's symmetry. For 107 bulk crystals with that warning, the HSE06 gaps were within 0.1 eV of VASP's. Its effect on the slabs is untested.", "warnings": ["Only those faces of Na₂S₅ that have small cells were tried, so it may have one of lower energy.", "Nothing tests how far the two crystals would react in time, or whether this interface could be grown. Other faces, endings or oxygen contents can give very different values."], "caution": "Some of these results are doubtful; see the notes after them.", "substrate": {"formula": "BaO2", "space_group": "I4/mmm", "lattice_lengths_A": [3.79, 3.79, 6.813], "face": "(001)", "cells_in_the_ending": 1, "outer_planes_before_relaxing": "O, Ba at 0.7 Å, O at 1.5 Å", "on_the_relaxed_bare_face": "each element's outermost atom lies at a depth of 0.0 Å for O and 0.8 Å for Ba", "hse06_gap_eV": 3.86, "r2scan_rvv10_gap_without_spin_orbit_coupling_eV": 2.68, "spin_orbit_coupling_included": true, "bare_ionisation_energy_eV": 5.52, "bare_electron_affinity_eV": 1.67}, "film": {"formula": "Na2S5", "space_group": "Pnma", "lattice_lengths_A": [7.573, 14.385, 5.74], "face": "(011)", "cells_in_the_ending": 1, "outer_planes_before_relaxing": "NaS₄, S₄ at 1.5 Å, Na₂S₂ at 2.5 Å, Na₄ at 2.9 Å (the cut goes through a plane of Na₂S₈, and leaves it partly filled, with NaS₄)", "on_the_relaxed_bare_face": "each element's outermost atom lies at a depth of 0.0 Å for S and 0.7 Å for Na", "note": "The lattice lengths are the unstrained crystal's, and the bare levels the strained film's.", "hse06_gap_eV": 2.78, "r2scan_rvv10_gap_without_spin_orbit_coupling_eV": 1.96, "spin_orbit_coupling_included": false, "bare_ionisation_energy_eV": 5.26, "bare_electron_affinity_eV": 2.48}, "fit": "1 cell of Na₂S₅(011) on 8 of BaO₂(001), with [100] along [100], in 114.9 Å² and 256 atoms; the film is strained by +0.1% and −2.1% in the plane and +0.9% along its normal", "values": {"valence_offset_eV": 0.31, "conduction_offset_eV": -0.77, "work_of_separation_J_per_m2": 0.26, "shortest_distance_across_A": 2.27, "interface_dipole_eV": 0.05, "alignment": "straddling (type I), with the lower conduction edge in Na₂S₅ and the higher valence edge in Na₂S₅"}, "standard_errors": {}, "definitions": {"valence_offset_eV": "The film's valence edge less the substrate's.", "conduction_offset_eV": "The film's conduction edge less the substrate's.", "work_of_separation_J_per_m2": "The energy to part the interface into two relaxed slabs, with the film still strained.", "shortest_distance_across_A": "The shortest distance between an atom of the substrate and one of the film.", "interface_dipole_eV": "How far joining raises the film's levels against the substrate's, from where a common vacuum level puts them."}, "search": ["the learned potential PET-MAD, with D3's dispersion, relaxed 32 placings, and has a work of separation of 0.27 J/m² for this one", "BaO₂ ends, before relaxing and in one cell of its face, in O, Ba at 0.7 Å, O at 1.5 Å", "Na₂S₅ ends, before relaxing and in one cell of its face, in NaS₄, S₄ at 1.5 Å, Na₂S₂ at 2.5 Å, Na₄ at 2.9 Å (the cut goes through a plane of Na₂S₈, and leaves it partly filled, with NaS₄)"], "other_endings": [], "bonding": "shortest distance across 2.27 Å (Na–O, the film's atom first); contacts within 1.17 times their covalent radii and 0.7 Å of both atoms' shortest: Na–O 0.9 per nm² at 2.27 Å, S–Ba 2.6 per nm² at 3.28–3.59 Å", "structure": {"cell_A": [[7.581, 0.0, 0.0], [0.0, 15.161, 0.0], [0.0, 0.0, 56.0]], "symbols": "O Ba O O Ba O O Ba O O Ba O O Ba O O Ba O O Ba O O Ba O O Ba O O Ba O O Ba O O Ba O O Ba O O Ba O O Ba O O Ba O O Ba O O Ba O O Ba O O Ba O O Ba O O Ba O O Ba O O Ba O O Ba O O Ba O O Ba O O Ba O O Ba O O Ba O O Ba O O Ba O O Ba O O Ba O O Ba O O Ba O O Ba O O Ba O O Ba O O Ba O O Ba O O Ba O O Ba O O Ba O O Ba O O Ba O O Ba O O Ba O S S Na S S S S S S S S Na Na Na Na Na Na S S S S S S S S S S Na Na S S S S S S S S S S Na Na Na Na Na Na S S S S S S S S S S Na Na S S S S S S S S S S Na Na Na Na Na Na S S S S S S S S S S Na Na S S S S S S S S S S Na Na Na Na Na Na S S S S S S S S Na S S", "substrate_atoms": 144, "positions_from_the_learned_potential_A": [[3.79, 3.78, 6.7], [1.89, 1.88, 7.46], [7.57, 15.15, 8.2], [1.89, 1.9, 10.1], [7.58, 15.16, 10.84], [1.9, 1.9, 11.58], [3.79, 3.79, 13.5], [1.9, 1.9, 14.24], [0.0, 0.0, 14.99], [1.9, 1.9, 16.9], [0.0, 0.0, 17.65], [1.9, 1.9, 18.39], [3.79, 3.79, 20.31], [1.89, 1.88, 21.06], [7.57, 0.01, 21.8], [1.9, 1.9, 23.67], [0.01, 0.04, 24.58], [1.91, 1.94, 25.16], [3.79, 7.57, 6.7], [1.89, 5.67, 7.46], [7.57, 3.78, 8.2], [1.89, 5.69, 10.1], [7.58, 3.78, 10.84], [1.9, 5.69, 11.58], [3.79, 7.58, 13.5], [1.9, 5.69, 14.24], [0.0, 3.79, 14.99], [1.9, 5.69, 16.9], [0.0, 3.79, 17.65], [1.9, 5.69, 18.39], [3.79, 7.58, 20.31], [1.89, 5.68, 21.05], [0.0, 3.8, 21.79], [1.91, 5.72, 23.67], [7.58, 3.78, 24.41], [1.95, 5.73, 25.16], [3.79, 11.36, 6.7], [1.89, 9.46, 7.46], [7.57, 7.57, 8.2], [1.89, 9.48, 10.1], [7.58, 7.57, 10.84], [1.9, 9.48, 11.58], [3.79, 11.37, 13.5], [1.9, 9.48, 14.24], [0.0, 7.58, 14.99], [1.9, 9.48, 16.9], [0.0, 7.58, 17.65], [1.9, 9.48, 18.39], [3.79, 11.37, 20.31], [1.89, 9.48, 21.05], [0.01, 7.6, 21.79], [1.92, 9.46, 23.88], [7.57, 7.56, 24.44], [1.94, 9.41, 25.37], [3.79, 15.15, 6.7], [1.89, 13.25, 7.46], [7.57, 11.36, 8.2], [1.89, 13.27, 10.1], [7.58, 11.36, 10.84], [1.9, 13.27, 11.58], [3.79, 15.16, 13.5], [1.9, 13.27, 14.24], [0.0, 11.37, 14.99], [1.9, 13.27, 16.9], [0.0, 11.37, 17.65], [1.9, 13.27, 18.39], [3.79, 15.16, 20.31], [1.89, 13.27, 21.05], [0.0, 11.34, 21.79], [1.85, 13.22, 23.58], [7.57, 11.39, 24.47], [1.9, 13.33, 25.05], [7.58, 3.78, 6.7], [5.68, 1.88, 7.46], [3.78, 15.15, 8.2], [5.68, 1.9, 10.1], [3.79, 15.16, 10.84], [5.69, 1.9, 11.58], [7.58, 3.79, 13.5], [5.69, 1.9, 14.24], [3.79, 0.0, 14.99], [5.69, 1.9, 16.9], [3.79, 0.0, 17.65], [5.69, 1.9, 18.39], [7.58, 3.79, 20.31], [5.69, 1.88, 21.07], [3.8, 15.16, 21.79], [5.69, 1.9, 23.7], [3.78, 0.01, 24.48], [5.67, 1.92, 25.2], [7.58, 7.57, 6.7], [5.68, 5.67, 7.46], [3.78, 3.78, 8.2], [5.68, 5.69, 10.1], [3.79, 3.78, 10.84], [5.69, 5.69, 11.58], [7.58, 7.58, 13.5], [5.69, 5.69, 14.24], [3.79, 3.79, 14.99], [5.69, 5.69, 16.9], [3.79, 3.79, 17.65], [5.69, 5.69, 18.39], [7.58, 7.58, 20.31], [5.69, 5.67, 21.03], [3.79, 3.8, 21.79], [5.69, 5.69, 23.63], [3.78, 3.78, 24.42], [5.65, 5.66, 25.12], [7.58, 11.36, 6.7], [5.68, 9.46, 7.46], [3.78, 7.57, 8.2], [5.68, 9.48, 10.1], [3.79, 7.57, 10.84], [5.69, 9.48, 11.58], [7.58, 11.37, 13.5], [5.69, 9.48, 14.24], [3.79, 7.58, 14.99], [5.69, 9.48, 16.9], [3.79, 7.58, 17.65], [5.69, 9.48, 18.39], [7.58, 11.37, 20.31], [5.69, 9.48, 21.05], [3.79, 7.6, 21.78], [5.69, 9.51, 23.71], [3.84, 7.55, 24.36], [5.67, 9.48, 25.21], [7.58, 15.15, 6.7], [5.68, 13.25, 7.46], [3.78, 11.36, 8.2], [5.68, 13.27, 10.1], [3.79, 11.36, 10.84], [5.69, 13.27, 11.58], [7.58, 15.16, 13.5], [5.69, 13.27, 14.24], [3.79, 11.37, 14.99], [5.69, 13.27, 16.9], [3.79, 11.37, 17.65], [5.69, 13.27, 18.39], [7.58, 15.16, 20.31], [5.69, 13.27, 21.08], [3.79, 11.35, 21.79], [5.7, 13.27, 23.74], [3.81, 11.4, 24.45], [5.69, 13.26, 25.23], [3.93, 13.3, 49.15], [5.34, 5.58, 49.3], [6.19, 9.35, 48.53], [6.05, 3.68, 49.05], [3.12, 11.4, 49.01], [3.05, 14.53, 47.76], [6.14, 6.73, 47.74], [4.94, 2.76, 47.61], [4.07, 10.44, 47.42], [1.12, 2.39, 46.6], [0.41, 10.12, 46.65], [5.96, 12.33, 46.42], [3.02, 4.54, 46.63], [2.65, 8.38, 46.17], [6.38, 0.84, 46.24], [6.8, 4.4, 46.13], [2.25, 12.21, 46.11], [4.12, 14.35, 45.99], [4.9, 6.68, 46.1], [0.36, 13.98, 45.05], [1.08, 6.33, 45.15], [2.31, 2.27, 44.94], [6.76, 9.89, 45.0], [3.7, 11.23, 43.74], [5.35, 3.64, 43.74], [6.76, 12.98, 43.68], [2.3, 5.42, 43.75], [6.43, 7.33, 43.66], [2.63, 14.95, 43.62], [6.11, 1.73, 43.47], [2.96, 9.3, 43.47], [1.55, 3.52, 43.45], [7.53, 11.07, 43.48], [2.95, 12.44, 42.24], [6.12, 4.86, 42.24], [4.87, 0.73, 42.15], [4.2, 8.31, 42.16], [1.11, 0.4, 41.25], [0.38, 7.98, 41.24], [6.05, 10.19, 41.16], [3.02, 2.61, 41.16], [2.64, 6.32, 40.92], [6.43, 13.9, 40.92], [6.82, 2.45, 40.68], [2.25, 10.03, 40.68], [4.17, 12.24, 40.59], [4.91, 4.66, 40.59], [0.41, 11.9, 39.68], [1.09, 4.33, 39.68], [2.32, 0.19, 39.59], [6.75, 7.78, 39.59], [3.7, 9.13, 38.35], [5.37, 1.54, 38.36], [6.75, 10.93, 38.36], [2.33, 3.36, 38.36], [6.44, 5.28, 38.23], [2.64, 12.85, 38.23], [6.12, 14.78, 38.09], [2.96, 7.2, 38.1], [1.58, 1.43, 38.11], [7.5, 9.01, 38.11], [2.95, 10.36, 36.86], [6.12, 2.78, 36.87], [4.87, 13.81, 36.78], [4.2, 6.23, 36.78], [1.11, 13.48, 35.87], [0.38, 5.9, 35.87], [6.05, 8.11, 35.78], [3.02, 0.53, 35.78], [2.64, 4.24, 35.54], [6.43, 11.82, 35.54], [6.82, 0.37, 35.3], [2.25, 7.95, 35.3], [4.17, 10.16, 35.21], [4.91, 2.58, 35.21], [0.41, 9.82, 34.31], [1.09, 2.25, 34.31], [2.32, 13.27, 34.22], [6.75, 5.69, 34.21], [3.75, 7.07, 32.86], [5.35, 14.62, 33.03], [6.75, 8.83, 32.99], [2.32, 1.26, 32.97], [6.37, 3.19, 32.89], [2.63, 10.76, 32.82], [6.13, 12.72, 32.75], [2.96, 5.16, 32.72], [1.55, 14.52, 32.73], [7.51, 6.91, 32.72], [3.0, 8.24, 31.31], [6.1, 0.72, 31.54], [4.91, 11.79, 31.36], [4.12, 4.1, 31.37], [0.99, 11.54, 30.53], [0.36, 3.78, 30.64], [6.03, 5.92, 30.4], [3.1, 13.66, 30.49], [2.47, 2.03, 30.14], [6.39, 9.71, 30.26], [6.86, 13.69, 29.77], [2.24, 5.75, 29.91], [4.19, 7.93, 29.63], [4.91, 0.56, 29.88], [0.36, 7.71, 29.08], [1.12, 0.15, 28.29], [2.48, 11.13, 29.17], [6.93, 3.51, 28.85], [6.96, 6.67, 27.6], [2.73, 14.19, 27.73], [2.3, 8.83, 27.58], [2.15, 12.19, 27.43], [0.29, 4.77, 27.53]], "relaxed_positions_A": [[3.79, 3.78, 6.7], [1.89, 1.88, 7.46], [7.57, 15.15, 8.2], [1.89, 1.9, 10.1], [7.58, 15.16, 10.84], [1.9, 1.9, 11.58], [3.79, 3.79, 13.5], [1.9, 1.9, 14.24], [0.0, 0.0, 14.99], [1.9, 1.9, 16.9], [0.0, 0.0, 17.65], [1.9, 1.9, 18.39], [3.79, 3.79, 20.31], [1.89, 1.88, 21.07], [7.57, 0.01, 21.79], [1.9, 1.89, 23.7], [-0.0, 0.04, 24.57], [1.91, 1.92, 25.19], [3.79, 7.57, 6.7], [1.89, 5.67, 7.46], [7.57, 3.78, 8.2], [1.89, 5.69, 10.1], [7.58, 3.78, 10.84], [1.9, 5.69, 11.58], [3.79, 7.58, 13.5], [1.9, 5.69, 14.24], [0.0, 3.79, 14.99], [1.9, 5.69, 16.9], [0.0, 3.79, 17.65], [1.9, 5.69, 18.39], [3.79, 7.58, 20.31], [1.9, 5.68, 21.05], [0.0, 3.8, 21.79], [1.91, 5.71, 23.7], [7.58, 3.78, 24.41], [1.93, 5.73, 25.19], [3.79, 11.36, 6.7], [1.89, 9.46, 7.46], [7.57, 7.57, 8.2], [1.89, 9.48, 10.1], [7.58, 7.57, 10.84], [1.9, 9.48, 11.58], [3.79, 11.37, 13.5], [1.9, 9.48, 14.24], [0.0, 7.58, 14.99], [1.9, 9.48, 16.9], [0.0, 7.58, 17.65], [1.9, 9.48, 18.39], [3.79, 11.37, 20.31], [1.89, 9.48, 21.05], [0.01, 7.6, 21.79], [1.91, 9.44, 23.88], [7.57, 7.55, 24.44], [1.94, 9.42, 25.37], [3.79, 15.15, 6.7], [1.89, 13.25, 7.46], [7.57, 11.36, 8.2], [1.89, 13.27, 10.1], [7.58, 11.36, 10.84], [1.9, 13.27, 11.58], [3.79, 15.16, 13.5], [1.9, 13.27, 14.24], [0.0, 11.37, 14.99], [1.9, 13.27, 16.9], [0.0, 11.37, 17.65], [1.9, 13.27, 18.39], [3.79, 15.16, 20.31], [1.89, 13.28, 21.05], [0.0, 11.34, 21.79], [1.84, 13.19, 23.61], [7.57, 11.39, 24.47], [1.9, 13.35, 25.07], [7.58, 3.78, 6.7], [5.68, 1.88, 7.46], [3.78, 15.15, 8.2], [5.68, 1.9, 10.1], [3.79, 15.16, 10.84], [5.69, 1.9, 11.58], [7.58, 3.79, 13.5], [5.69, 1.9, 14.24], [3.79, 0.0, 14.99], [5.69, 1.9, 16.9], [3.79, 0.0, 17.65], [5.69, 1.9, 18.39], [7.58, 3.79, 20.31], [5.69, 1.89, 21.07], [3.8, 15.15, 21.79], [5.69, 1.9, 23.72], [3.79, 0.02, 24.47], [5.67, 1.91, 25.21], [7.58, 7.57, 6.7], [5.68, 5.67, 7.46], [3.78, 3.78, 8.2], [5.68, 5.69, 10.1], [3.79, 3.78, 10.84], [5.69, 5.69, 11.58], [7.58, 7.58, 13.5], [5.69, 5.69, 14.24], [3.79, 3.79, 14.99], [5.69, 5.69, 16.9], [3.79, 3.79, 17.65], [5.69, 5.69, 18.39], [7.58, 7.58, 20.31], [5.69, 5.68, 21.04], [3.79, 3.8, 21.79], [5.68, 5.68, 23.66], [3.78, 3.78, 24.44], [5.66, 5.66, 25.14], [7.58, 11.36, 6.7], [5.68, 9.46, 7.46], [3.78, 7.57, 8.2], [5.68, 9.48, 10.1], [3.79, 7.57, 10.84], [5.69, 9.48, 11.58], [7.58, 11.37, 13.5], [5.69, 9.48, 14.24], [3.79, 7.58, 14.99], [5.69, 9.48, 16.9], [3.79, 7.58, 17.65], [5.69, 9.48, 18.39], [7.58, 11.37, 20.31], [5.69, 9.48, 21.05], [3.78, 7.6, 21.78], [5.7, 9.5, 23.74], [3.84, 7.55, 24.36], [5.67, 9.47, 25.23], [7.58, 15.15, 6.7], [5.68, 13.25, 7.46], [3.78, 11.36, 8.2], [5.68, 13.27, 10.1], [3.79, 11.36, 10.84], [5.69, 13.27, 11.58], [7.58, 15.16, 13.5], [5.69, 13.27, 14.24], [3.79, 11.37, 14.99], [5.69, 13.27, 16.9], [3.79, 11.37, 17.65], [5.69, 13.27, 18.39], [7.58, 15.16, 20.31], [5.69, 13.28, 21.08], [3.79, 11.35, 21.79], [5.7, 13.25, 23.75], [3.8, 11.4, 24.45], [5.69, 13.26, 25.24], [3.92, 13.33, 49.16], [5.33, 5.61, 49.31], [6.18, 9.38, 48.54], [6.05, 3.71, 49.06], [3.12, 11.43, 49.02], [3.05, 14.56, 47.77], [6.14, 6.75, 47.75], [4.93, 2.79, 47.62], [4.06, 10.47, 47.43], [1.12, 2.42, 46.61], [0.41, 10.14, 46.66], [5.96, 12.36, 46.43], [3.01, 4.57, 46.64], [2.65, 8.41, 46.18], [6.37, 0.86, 46.25], [6.79, 4.42, 46.14], [2.25, 12.23, 46.12], [4.11, 14.38, 46.0], [4.89, 6.71, 46.11], [0.35, 14.0, 45.06], [1.08, 6.35, 45.16], [2.3, 2.3, 44.95], [6.76, 9.91, 45.01], [3.69, 11.25, 43.75], [5.35, 3.66, 43.75], [6.75, 13.01, 43.69], [2.3, 5.45, 43.76], [6.43, 7.36, 43.67], [2.63, 14.97, 43.63], [6.1, 1.75, 43.48], [2.95, 9.33, 43.48], [1.54, 3.54, 43.46], [7.53, 11.1, 43.49], [2.95, 12.47, 42.25], [6.11, 4.89, 42.25], [4.87, 0.76, 42.16], [4.2, 8.34, 42.17], [1.11, 0.42, 41.26], [0.38, 8.01, 41.25], [6.04, 10.22, 41.17], [3.02, 2.64, 41.17], [2.64, 6.35, 40.93], [6.43, 13.93, 40.93], [6.82, 2.48, 40.69], [2.25, 10.06, 40.69], [4.17, 12.27, 40.6], [4.9, 4.69, 40.6], [0.4, 11.93, 39.69], [1.09, 4.35, 39.69], [2.32, 0.22, 39.6], [6.74, 7.8, 39.6], [3.69, 9.15, 38.36], [5.36, 1.57, 38.37], [6.74, 10.96, 38.37], [2.33, 3.38, 38.37], [6.43, 5.3, 38.24], [2.64, 12.88, 38.24], [6.11, 14.81, 38.1], [2.95, 7.23, 38.11], [1.57, 1.46, 38.12], [7.5, 9.04, 38.12], [2.95, 10.39, 36.87], [6.11, 2.81, 36.88], [4.87, 13.84, 36.79], [4.2, 6.26, 36.79], [1.11, 13.5, 35.88], [0.38, 5.93, 35.88], [6.04, 8.14, 35.79], [3.02, 0.55, 35.79], [2.64, 4.26, 35.55], [6.43, 11.84, 35.55], [6.82, 0.39, 35.31], [2.25, 7.97, 35.31], [4.17, 10.18, 35.22], [4.9, 2.61, 35.22], [0.4, 9.85, 34.32], [1.09, 2.27, 34.32], [2.32, 13.3, 34.23], [6.74, 5.72, 34.22], [3.74, 7.08, 32.84], [5.36, 14.62, 33.03], [6.74, 8.84, 33.01], [2.32, 1.27, 32.99], [6.37, 3.19, 32.89], [2.63, 10.78, 32.82], [6.13, 12.72, 32.73], [2.94, 5.18, 32.69], [1.53, 14.53, 32.75], [7.5, 6.94, 32.73], [2.98, 8.23, 31.29], [6.12, 0.7, 31.55], [4.88, 11.81, 31.35], [4.12, 4.1, 31.38], [0.98, 11.56, 30.56], [0.35, 3.79, 30.64], [6.04, 5.93, 30.4], [3.07, 13.7, 30.49], [2.45, 2.03, 30.15], [6.38, 9.73, 30.24], [6.85, 13.68, 29.72], [2.24, 5.74, 29.87], [4.2, 7.93, 29.63], [4.92, 0.59, 29.89], [0.37, 7.71, 29.09], [1.15, 0.13, 28.3], [2.45, 11.12, 29.18], [6.96, 3.5, 28.83], [6.96, 6.65, 27.6], [2.76, 14.13, 27.74], [2.29, 8.84, 27.53], [2.11, 12.16, 27.43], [0.32, 4.78, 27.52]], "largest_force_eV_per_A": 0.068}, "notes_on_the_results": {"warnings": ["Na₂S₅'s bare levels, and so the dipole, are those of its partly filled plane, and may be far from a real surface's. So may the line-up, where the crystals hardly bond."]}, "run_times": ["structure search with the learned potential PET-MAD and D3 (256 atoms): 602 s on 16 vCPUs (AMD EPYC).", "r²SCAN+rVV10 potentials and edges of a bulk crystal in our DFT code, 2 runs (3 to 28 atoms): 4 to 12 s each on 16 vCPUs (AMD EPYC, Intel Xeon).", "HSE06 band edges of a bulk crystal in our DFT code (3 atoms): 8 s on 16 vCPUs (AMD EPYC).", "HSE06 band edges of a bulk crystal in our DFT code (28 atoms): 9 s on 60 vCPUs (AMD EPYC).", "r²SCAN+rVV10 relaxation of a slab in our DFT code, 3 runs (112 to 256 atoms): 94 to 836 s each on 16 vCPUs (AMD EPYC).", "r²SCAN+rVV10 single point of a slab in our DFT code (256 atoms): 217 s on 60 vCPUs (AMD EPYC).", "r²SCAN+rVV10 single point of a slab in our DFT code, 2 runs (112 to 144 atoms): 72 to 104 s each on 16 vCPUs (AMD EPYC)."]}